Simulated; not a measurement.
{"material": "Pnnm FeSe₂(010) on Fddd Ag₂SeO₄(011)", "family": "junctions of semiconductors and insulators", "design": {"substrate": "Ag2SeO4", "film": "FeSe2", "fit": 1}, "method": "One abrupt interface between two stoichiometric slabs in vacuum, at 0 K, with the film strained to the substrate. Indices are on the axes of each space group's standard setting. Each crystal was relaxed beforehand in r²SCAN+rVV10 in VASP. The learned potential PET-MAD ranked its faces and endings, and with D3 chose the arrangement, and but for magnetic metals and some other magnets set the film's thinning and inner displacements and each slab's far face, which DFT holds as they are. r²SCAN+rVV10 in our DFT code (PAW, 480 eV, dipole correction) relaxed up to 6 Å on each side of the interface, and the same atoms of each slab alone, for up to three pairs of endings. The values are those of the pair with the highest work of separation less the cost of its two cuts, which is the potential's less what the bare slabs gain in DFT. Band edges are those of the unstrained bulk crystals in HSE06, plus any spin–orbit shift, lined up by the atoms' potentials in each slab's middle, and followed to the interface along any field there. The spin–orbit shifts of Ag₂SeO₄ and FeSe₂ are from r²SCAN in VASP.", "check_against_measurements": {"summary": "The valence offsets were compared with published measurements on 103 pairs, whatever face was measured, and the conduction offsets on 40, many of them derived from measured gaps. They were 0.91 and 0.93 eV off (root mean square). Half of the valence offsets were within 0.38 eV, but 19 missed by over 1 eV, and the worst by 3.9 eV. Sorted afterwards, those with a face that is said to be made neutral by a partly filled plane, or with a warning of a field, did no better than predicting no change, and those with a gap of over 6 eV were about 1.2 eV off. The work and the dipole are unchecked. About a fifth of the library was added after this comparison: most of its magnets, ordered alloys and semimetals, every crystal of over 24 atoms, and those with Pr, Nd or a noble gas.", "properties": {"valence offset": {"bar": "missed, with a mean error in a change of 0.92 eV, against a bar of 0.35 and 1.76 for predicting no change", "least_change_taken_as_resolved": "0.95 eV"}, "conduction offset": {"bar": "missed, with a mean error in a change of 0.70 eV, against a bar of 0.35 and 1.42 for predicting no change", "least_change_taken_as_resolved": "0.95 eV"}}}, "known_limit": "Our DFT code often warns that a k-mesh, which is shifted off Γ, lacks the crystal's symmetry. For 107 bulk crystals with that warning, the HSE06 gaps were within 0.1 eV of VASP's. Its effect on the slabs is untested.", "warnings": ["Nothing tests how far the two crystals would react in time, or whether this interface could be grown. Other faces, endings or oxygen contents can give very different values."], "caution": "Some of these results are doubtful; see the notes after them.", "substrate": {"formula": "Ag2SeO4", "space_group": "Fddd", "lattice_lengths_A": [5.957, 10.39, 12.924], "face": "(011)", "cells_in_the_ending": 1, "outer_planes_before_relaxing": "Ag₂O₂, Se₂O₂ at 1.4 Å, O₂ at 1.7 Å, Ag₂O₂ at 2.9 Å", "on_the_relaxed_bare_face": "each element's outermost atom lies at a depth of 0.0 Å for O, 0.5 Å for Ag and 1.3 Å for Se", "hse06_gap_eV": 2.03, "r2scan_rvv10_gap_without_spin_orbit_coupling_eV": 0.72, "spin_orbit_coupling_included": true, "bare_ionisation_energy_eV": 7.09, "bare_electron_affinity_eV": 5.06}, "film": {"formula": "FeSe2", "space_group": "Pnnm", "lattice_lengths_A": [4.77, 5.745, 3.572], "face": "(010)", "cells_in_the_ending": 1, "outer_planes_before_relaxing": "Se, Fe at 0.8 Å, Se at 1.5 Å, Se at 2.9 Å", "on_the_relaxed_bare_face": "each element's outermost atom lies at a depth of 0.0 Å for Se and 1.1 Å for Fe", "note": "The lattice lengths are the unstrained crystal's, and the bare levels the strained film's.", "hse06_gap_eV": 1.55, "r2scan_rvv10_gap_without_spin_orbit_coupling_eV": 0.79, "spin_orbit_coupling_included": true, "bare_ionisation_energy_eV": 5.83, "bare_electron_affinity_eV": 4.28}, "fit": "3 cells of FeSe₂(010) on 1 of Ag₂SeO₄(011), with [101] along [100], in 49.4 Å² and 156 atoms; the film is strained by +1.5% and −4.8% in the plane and +0.4% along its normal", "values": {"valence_offset_eV": 0.79, "conduction_offset_eV": 0.31, "work_of_separation_J_per_m2": 0.84, "shortest_distance_across_A": 2.11, "interface_dipole_eV": -0.47, "alignment": "staggered (type II), with the lower conduction edge in Ag₂SeO₄ and the higher valence edge in FeSe₂"}, "standard_errors": {}, "definitions": {"valence_offset_eV": "The film's valence edge less the substrate's.", "conduction_offset_eV": "The film's conduction edge less the substrate's.", "work_of_separation_J_per_m2": "The energy to part the interface into two relaxed slabs, with the film still strained.", "shortest_distance_across_A": "The shortest distance between an atom of the substrate and one of the film.", "interface_dipole_eV": "How far joining raises the film's levels against the substrate's, from where a common vacuum level puts them."}, "search": ["the learned potential PET-MAD, with D3's dispersion, relaxed 32 placings, and has a work of separation of 0.66 J/m² for this one", "Ag₂SeO₄ ends, before relaxing and in one cell of its face, in Ag₂O₂, Se₂O₂ at 1.4 Å, O₂ at 1.7 Å, Ag₂O₂ at 2.9 Å", "FeSe₂ ends, before relaxing and in one cell of its face, in Se, Fe at 0.8 Å, Se at 1.5 Å, Se at 2.9 Å"], "other_endings": [], "bonding": "shortest distance across 2.11 Å (Fe–O, the film's atom first); contacts within 1.17 times their covalent radii and 0.7 Å of both atoms' shortest: Fe–O 2.0 per nm² at 2.11 Å, Se–Ag 6.1 per nm² at 2.57–3.07 Å, Fe–Ag 4.0 per nm² at 2.73–2.97 Å", "structure": {"cell_A": [[5.957, 0.0, 0.0], [0.0, 8.291, 0.0], [0.0, 0.0, 60.48]], "symbols": "Ag Ag O O O O Se Se O O O O Ag Ag Ag Ag O O O O Se Se O O O O Ag Ag Ag Ag O O O O Se Se O O O O Ag Ag Ag Ag O O O O Se Se O O O O Ag Ag Ag Ag O O O O Se Se O O O O Ag Ag Ag Ag O O O O Se Se O O O O Ag Ag Se Fe Se Se Fe Se Se Fe Se Se Fe Se Se Fe Se Se Fe Se Se Fe Se Se Fe Se Se Fe Se Se Fe Se Se Fe Se Se Fe Se Se Fe Se Se Fe Se Se Fe Se Se Fe Se Se Fe Se Se Fe Se Se Fe Se Se Fe Se Se Fe Se Se Fe Se Se Fe Se Se Fe Se", "substrate_atoms": 84, "positions_from_the_learned_potential_A": [[4.48, 4.5, 7.57], [2.94, 0.35, 7.56], [0.47, 3.71, 7.05], [0.99, 7.86, 7.05], [4.94, 1.06, 8.12], [2.48, 5.21, 8.11], [1.5, 3.87, 8.32], [5.93, 8.02, 8.33], [2.47, 2.54, 8.48], [4.96, 6.69, 8.5], [0.83, 8.18, 9.75], [0.65, 4.03, 9.75], [2.88, 6.81, 9.85], [4.54, 2.66, 9.85], [1.51, 1.82, 10.91], [5.94, 5.96, 10.91], [3.53, 0.47, 11.06], [3.92, 4.62, 11.06], [2.04, 6.1, 12.25], [5.4, 1.95, 12.25], [4.47, 0.58, 12.42], [2.98, 4.73, 12.42], [5.4, 7.51, 12.6], [2.04, 3.36, 12.6], [3.91, 4.85, 13.8], [3.53, 0.71, 13.8], [5.96, 3.54, 13.9], [1.49, 7.69, 13.9], [4.47, 6.81, 15.0], [2.98, 2.66, 15.0], [0.55, 5.5, 15.1], [0.94, 1.35, 15.1], [5.02, 2.84, 16.3], [2.43, 6.99, 16.3], [1.49, 5.62, 16.47], [0.0, 1.47, 16.47], [2.43, 4.25, 16.65], [5.02, 0.11, 16.65], [0.94, 1.6, 17.84], [0.55, 5.74, 17.84], [2.98, 0.29, 17.95], [4.47, 4.43, 17.95], [1.49, 3.55, 19.04], [0.0, 7.7, 19.04], [3.53, 2.24, 19.15], [3.91, 6.39, 19.15], [2.04, 7.88, 20.34], [5.4, 3.73, 20.34], [4.47, 2.36, 20.52], [2.98, 6.51, 20.52], [5.4, 1.0, 20.7], [2.04, 5.14, 20.7], [3.91, 6.63, 21.89], [3.53, 2.49, 21.89], [5.96, 5.32, 22.0], [1.49, 1.18, 22.0], [4.47, 0.3, 23.09], [2.98, 4.44, 23.09], [0.55, 7.28, 23.2], [0.94, 3.13, 23.2], [5.02, 4.62, 24.39], [2.43, 0.48, 24.39], [1.49, 7.4, 24.57], [0.0, 3.26, 24.57], [2.43, 6.03, 24.74], [5.02, 1.89, 24.74], [0.96, 3.37, 25.93], [0.54, 7.51, 25.93], [2.99, 2.1, 26.09], [4.52, 6.15, 26.08], [1.9, 5.18, 27.05], [0.25, 1.09, 27.25], [3.66, 3.52, 28.02], [3.51, 8.18, 26.83], [2.16, 0.67, 29.05], [5.6, 5.43, 28.27], [4.99, 4.01, 28.88], [3.35, 7.95, 28.46], [0.2, 2.85, 28.79], [2.77, 6.42, 28.75], [4.83, 8.27, 29.12], [4.47, 4.24, 30.47], [0.56, 6.87, 30.0], [2.28, 2.71, 29.97], [4.33, 4.5, 53.43], [4.29, 6.62, 52.47], [2.06, 6.11, 51.9], [5.06, 6.09, 50.47], [1.22, 6.67, 49.71], [3.37, 7.24, 48.96], [4.36, 4.48, 47.59], [4.21, 6.67, 46.83], [2.07, 6.11, 46.08], [5.04, 6.11, 44.7], [1.23, 6.67, 43.95], [3.37, 7.24, 43.19], [4.36, 4.48, 41.82], [4.21, 6.67, 41.06], [2.07, 6.11, 40.3], [5.04, 6.11, 38.93], [1.23, 6.67, 38.18], [3.37, 7.24, 37.42], [4.37, 4.47, 36.03], [4.2, 6.66, 35.3], [2.08, 6.09, 34.55], [5.03, 6.12, 33.1], [1.28, 6.64, 32.54], [3.3, 7.28, 31.68], [0.36, 7.27, 53.43], [0.32, 1.09, 52.47], [4.05, 0.58, 51.9], [1.09, 0.56, 50.47], [3.21, 1.14, 49.71], [5.35, 1.71, 48.96], [0.39, 7.24, 47.59], [0.24, 1.15, 46.83], [4.05, 0.58, 46.08], [1.07, 0.58, 44.7], [3.21, 1.15, 43.95], [5.35, 1.71, 43.19], [0.39, 7.24, 41.82], [0.24, 1.15, 41.06], [4.05, 0.58, 40.3], [1.07, 0.58, 38.93], [3.21, 1.15, 38.18], [5.35, 1.71, 37.42], [0.39, 7.24, 36.06], [0.23, 1.15, 35.31], [4.07, 0.56, 34.56], [1.06, 0.58, 33.14], [3.3, 1.12, 32.56], [5.37, 1.64, 31.63], [2.34, 1.74, 53.43], [2.3, 3.86, 52.47], [0.07, 3.34, 51.9], [3.08, 3.32, 50.47], [5.19, 3.91, 49.71], [1.38, 4.48, 48.96], [2.37, 1.72, 47.59], [2.22, 3.91, 46.83], [0.08, 3.34, 46.08], [3.06, 3.34, 44.7], [5.2, 3.91, 43.95], [1.38, 4.48, 43.19], [2.37, 1.72, 41.82], [2.22, 3.91, 41.06], [0.08, 3.34, 40.3], [3.06, 3.34, 38.93], [5.2, 3.91, 38.18], [1.38, 4.48, 37.42], [2.37, 1.71, 36.06], [2.22, 3.91, 35.29], [0.08, 3.34, 34.51], [3.05, 3.34, 33.13], [5.24, 3.86, 32.38], [1.35, 4.55, 31.58]], "relaxed_positions_A": [[4.48, 4.5, 7.57], [2.94, 0.35, 7.56], [0.47, 3.71, 7.05], [0.99, 7.86, 7.05], [4.94, 1.06, 8.12], [2.48, 5.21, 8.11], [1.5, 3.87, 8.32], [5.93, 8.02, 8.33], [2.47, 2.54, 8.48], [4.96, 6.69, 8.5], [0.83, 8.18, 9.75], [0.65, 4.03, 9.75], [2.88, 6.81, 9.85], [4.54, 2.66, 9.85], [1.51, 1.82, 10.91], [5.94, 5.96, 10.91], [3.53, 0.47, 11.06], [3.92, 4.62, 11.06], [2.04, 6.1, 12.25], [5.4, 1.95, 12.25], [4.47, 0.58, 12.42], [2.98, 4.73, 12.42], [5.4, 7.51, 12.6], [2.04, 3.36, 12.6], [3.91, 4.85, 13.8], [3.53, 0.71, 13.8], [5.96, 3.54, 13.9], [1.49, 7.69, 13.9], [4.47, 6.81, 15.0], [2.98, 2.66, 15.0], [0.55, 5.5, 15.1], [0.94, 1.35, 15.1], [5.02, 2.84, 16.3], [2.43, 6.99, 16.3], [1.49, 5.62, 16.47], [0.0, 1.47, 16.47], [2.43, 4.25, 16.65], [5.02, 0.11, 16.65], [0.94, 1.6, 17.84], [0.55, 5.74, 17.84], [2.98, 0.29, 17.95], [4.47, 4.43, 17.95], [1.49, 3.55, 19.04], [0.0, 7.7, 19.04], [3.53, 2.24, 19.15], [3.91, 6.39, 19.15], [2.04, 7.88, 20.34], [5.4, 3.73, 20.34], [4.47, 2.36, 20.52], [2.98, 6.51, 20.52], [5.4, 1.0, 20.7], [2.04, 5.14, 20.7], [3.91, 6.63, 21.89], [3.53, 2.49, 21.89], [5.96, 5.32, 22.0], [1.49, 1.18, 22.0], [4.47, 0.3, 23.09], [2.98, 4.44, 23.09], [0.55, 7.28, 23.2], [0.94, 3.13, 23.2], [5.02, 4.62, 24.39], [2.43, 0.48, 24.39], [1.49, 7.4, 24.57], [0.0, 3.26, 24.57], [2.43, 6.03, 24.74], [5.02, 1.89, 24.74], [0.96, 3.38, 25.92], [0.53, 7.51, 25.92], [3.0, 2.12, 26.06], [4.51, 6.11, 26.11], [1.82, 5.16, 27.11], [0.26, 1.1, 27.23], [3.58, 3.46, 27.97], [3.45, 8.17, 26.8], [2.11, 0.69, 29.01], [5.46, 5.39, 28.26], [4.9, 3.94, 28.85], [3.3, 7.96, 28.43], [0.16, 2.84, 28.76], [2.75, 6.43, 28.74], [4.78, 8.34, 29.06], [4.3, 4.06, 30.44], [0.32, 6.89, 30.03], [2.31, 2.58, 30.19], [4.47, 4.53, 53.43], [4.43, 6.65, 52.47], [2.21, 6.14, 51.9], [5.21, 6.12, 50.46], [1.37, 6.7, 49.71], [3.51, 7.27, 48.95], [4.5, 4.51, 47.58], [4.35, 6.71, 46.83], [2.21, 6.14, 46.07], [5.19, 6.14, 44.7], [1.37, 6.7, 43.94], [3.51, 7.27, 43.19], [4.5, 4.51, 41.81], [4.35, 6.71, 41.06], [2.21, 6.14, 40.3], [5.19, 6.14, 38.93], [1.37, 6.7, 38.17], [3.51, 7.27, 37.42], [4.5, 4.5, 36.03], [4.34, 6.68, 35.29], [2.2, 6.14, 34.55], [5.11, 6.12, 33.11], [1.38, 6.7, 32.53], [3.39, 7.36, 31.65], [0.5, 7.3, 53.43], [0.46, 1.12, 52.47], [4.19, 0.61, 51.9], [1.24, 0.59, 50.46], [3.35, 1.18, 49.71], [5.5, 1.74, 48.95], [0.53, 7.27, 47.58], [0.38, 1.18, 46.83], [4.2, 0.61, 46.07], [1.22, 0.61, 44.7], [3.36, 1.18, 43.94], [5.5, 1.75, 43.19], [0.53, 7.27, 41.81], [0.38, 1.18, 41.06], [4.2, 0.61, 40.3], [1.22, 0.61, 38.93], [3.36, 1.18, 38.17], [5.5, 1.75, 37.42], [0.53, 7.27, 36.05], [0.41, 1.19, 35.3], [4.27, 0.59, 34.55], [1.31, 0.61, 33.19], [3.61, 1.28, 32.52], [5.69, 1.62, 31.55], [2.49, 1.77, 53.43], [2.45, 3.89, 52.47], [0.22, 3.37, 51.9], [3.22, 3.36, 50.46], [5.34, 3.94, 49.71], [1.53, 4.51, 48.95], [2.52, 1.75, 47.58], [2.37, 3.94, 46.83], [0.23, 3.37, 46.07], [3.2, 3.38, 44.7], [5.34, 3.94, 43.94], [1.53, 4.51, 43.19], [2.52, 1.75, 41.81], [2.37, 3.94, 41.06], [0.23, 3.37, 40.3], [3.2, 3.38, 38.93], [5.34, 3.94, 38.17], [1.53, 4.51, 37.42], [2.54, 1.75, 36.06], [2.35, 3.93, 35.28], [0.18, 3.36, 34.46], [3.07, 3.38, 33.13], [5.19, 3.75, 32.32], [1.16, 4.81, 31.3]], "largest_force_eV_per_A": 0.046}, "notes_on_the_results": {"warnings": ["Alone, the slab of FeSe₂ has states deep in its gap, as a face that isn't fully reconstructed does. Its bare levels, the dipole and the work may therefore be far from a real surface's, and so may the line-up where the crystals hardly bond.", "The joined cell has next to no gap in r²SCAN, so the offsets depend on how the states there are filled.", "The joined cell has rearranged, moving an atom of O in Ag₂SeO₄ by 1.3 Å, and another search could end elsewhere.", "The comparison with measurements had no search of the whole zone, and took every spin–orbit shift from r²SCAN, so it doesn't test how the edges of FeSe₂ are found here."]}, "run_times": ["structure search with the learned potential PET-MAD and D3 (156 atoms): 444 s on 16 vCPUs (AMD EPYC).", "r²SCAN+rVV10 potentials and edges of a bulk crystal in our DFT code, 2 runs (6 to 14 atoms): 6 to 7 s each on 16 vCPUs (AMD EPYC).", "HSE06 band edges of a bulk crystal in our DFT code, 2 runs (6 to 14 atoms): 12 to 20 s each on 16 vCPUs (AMD EPYC).", "r²SCAN+rVV10 relaxation of a slab in our DFT code, 3 runs (72 to 156 atoms): 75 to 1,001 s each on 16 vCPUs (AMD EPYC, Intel Xeon).", "r²SCAN+rVV10 single point of a slab in our DFT code, 3 runs (72 to 156 atoms): 76 to 494 s each on 16 vCPUs (Intel Xeon).", "HSE06 band edges of Ag₂SeO₄, at listed points and over the zone, in our DFT code (14 atoms): 23 s on 16 vCPUs (AMD EPYC).", "HSE06 band edges of FeSe₂, at listed points and over the zone, in our DFT code (6 atoms): 11 s on 16 vCPUs (AMD EPYC)."]}